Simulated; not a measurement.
{"material": "R-3m SrSn₂As₂(0001) on P-6m2 InSe(0001)", "family": "metals on semiconductors and insulators", "design": {"substrate": "InSe P-6m2", "film": "SrSn2As2", "fit": 1}, "method": "One abrupt interface between two stoichiometric slabs in vacuum, at 0 K, with the film strained to the substrate. Indices are on the axes of each space group's standard setting. Each crystal was relaxed beforehand in r²SCAN+rVV10 in VASP. The learned potential PET-MAD ranked its faces and endings, and with D3 chose the arrangement, and but for magnetic metals and some other magnets set the film's thinning and inner displacements and each slab's far face, which DFT holds as they are. r²SCAN+rVV10 in our DFT code (PAW, 480 eV, dipole correction) relaxed up to 6 Å on each side of the interface, and the same atoms of each slab alone, for up to three pairs of endings. The values are those of the pair with the highest work of separation less the cost of its two cuts, which is the potential's less what the bare slabs gain in DFT. Band edges are those of the unstrained bulk crystals in HSE06, plus any spin–orbit shift from r²SCAN in VASP, lined up by the atoms' potentials in each slab's middle, and followed to the interface along any field there.", "check_against_measurements": {"summary": "The barriers were compared with published measurements on 249 pairs, whatever face was measured and with a pair's two barriers related by its measured gap, and were 0.45 eV off for electrons and 0.53 for holes (root mean square), with the largest misses on wide gaps. Their differences between two substrates under one metal beat predicting none, though for electrons only narrowly without the gaps of over 5 eV, but those between two metals on one substrate didn't: they were 0.44 eV off against 0.38, though 70% of those measured at 0.2 eV or more had the right sign. The works were compared with those of 62 pairs, mostly from liquid drops on ceramics or glass and then raised by 28% (the median by which the solid metals' calculated surface energies exceed their liquids' measured surface tensions), and were 0.76 J/m² too high on average, most of all on nitrides, SiC and diamond, and their differences were worse than predicting none (1.04 against 0.54 J/m²). The dipole is unchecked. Where two metals' barriers were calculated to differ by 0.65 eV or more, the measured difference was typically a third of that, so a ranking of metals is the calculation's, and may not hold in real contacts. The 25 electron barriers that were calculated at 0.6 eV or less, with 1.5 eV or more for holes, were 0.5 eV too low on average. About a fifth of the library was added after this comparison: most of its magnets, ordered alloys and semimetals, every crystal of over 24 atoms, and those with Pr, Nd or a noble gas. Eleven electron barriers with those metals, seven of them Cr's, were then 0.77 eV off, or 0.43 without Cr on BN, which was 2.2 eV too low. Three more were stopped unfinished.", "properties": {"electron barrier": {"bar": "missed, with an error in a change of substrate of 0.63 eV, against a bar of 0.40 and 1.31 for predicting no change", "least_change_taken_as_resolved": "0.65 eV"}, "hole barrier": {"bar": "missed, with an error in a change of substrate of 0.80 eV, against a bar of 0.40 and 1.71 for predicting no change", "least_change_taken_as_resolved": "0.8 eV"}}, "failed": {"a barrier's change between two metals on one substrate": "an error of 0.44 eV, against a bar of 0.40 and 0.38 for predicting no change", "work of separation": "an error in a change of 1.04 J/m², against a bar of 0.45 and 0.54 for predicting no change"}}, "known_limit": "Against measurements of liquid metals on crystals with a gap, this method's works of separation did worse than predicting no change. They are those of ideal, clean faces, and can be many times the measured ones, above all on diamond, SiC and nitrides.", "warnings": ["Nothing tests how far the two crystals would react in time, or whether this interface could be grown. Other faces, endings or oxygen contents can give very different values."], "caution": "Some of these results are doubtful; see the notes after them.", "substrate": {"formula": "InSe", "space_group": "P-6m2", "lattice_lengths_A": [4.026, 4.026, 16.891], "face": "(0001)", "cells_in_the_ending": 1, "outer_planes_before_relaxing": "Se, In at 1.3 Å", "on_the_relaxed_bare_face": "each element's outermost atom lies at a depth of 0.0 Å for Se and 1.3 Å for In", "hse06_gap_eV": 1.1, "r2scan_rvv10_gap_without_spin_orbit_coupling_eV": 0.79, "spin_orbit_coupling_included": true, "bare_ionisation_energy_eV": 5.66, "bare_electron_affinity_eV": 4.56}, "film": {"formula": "SrSn2As2", "space_group": "R-3m", "lattice_lengths_A": [4.23, 4.23, 26.685], "face": "(0001)", "cells_in_the_ending": 1, "outer_planes_before_relaxing": "Sn, As at 1.4 Å", "on_the_relaxed_bare_face": "each element's outermost atom lies at a depth of 0.0 Å for Sn, 1.5 Å for As and 3.5 Å for Sr", "note": "The lattice lengths are the unstrained crystal's, and the bare levels the strained film's.", "bare_work_function_eV": 3.63}, "fit": "1 cell of SrSn₂As₂(0001) on 1 of InSe(0001), with [2-1-10] along [11-20], in 14.0 Å² and 26 atoms; the film is strained by −4.8% and −4.8% in the plane and +5.5% along its normal", "values": {"electron_barrier_eV": -0.42, "hole_barrier_eV": 1.52, "work_of_separation_J_per_m2": 0.3, "shortest_distance_across_A": 3.81, "interface_dipole_eV": -0.51}, "standard_errors": {"electron_barrier_eV": 0.42, "hole_barrier_eV": 0.42, "interface_dipole_eV": 0.42}, "definitions": {"electron_barrier_eV": "The substrate's conduction edge less the Fermi level.", "hole_barrier_eV": "The Fermi level less the substrate's valence edge.", "work_of_separation_J_per_m2": "The energy to part the interface into two relaxed slabs, with the film still strained.", "shortest_distance_across_A": "The shortest distance between an atom of the substrate and one of the film.", "interface_dipole_eV": "How far joining raises the film's levels against the substrate's, from where a common vacuum level puts them.", "standard_errors": "Rough allowances for tied endings, a field in a slab, charge in r²SCAN's bands or a semimetal's gap on the k-mesh. They aren't statistical, and leave out the method's own error."}, "search": ["the learned potential PET-MAD, with D3's dispersion, relaxed 32 placings, and has a work of separation of 0.40 J/m² for this one", "InSe ends, before relaxing and in one cell of its face, in Se, In at 1.3 Å", "SrSn₂As₂ ends, before relaxing and in one cell of its face, in Sn, As at 1.4 Å"], "other_endings": [], "bonding": "shortest distance across 3.81 Å (Sn–Se, the film's atom first); contacts within 1.17 times their covalent radii and 0.7 Å of both atoms' shortest: none", "structure": {"cell_A": [[4.026, 0.0, 0.0], [-2.013, 3.487, 0.0], [0.0, 0.0, 64.0]], "symbols": "Se In In Se Se In In Se Se In In Se Se In In Se Sn As Sr As Sn Sn As Sr As Sn", "substrate_atoms": 16, "positions_from_the_learned_potential_A": [[0.0, 0.01, 6.98], [0.0, 2.33, 8.25], [0.0, 2.32, 11.04], [0.0, 0.0, 12.31], [2.01, 1.16, 15.43], [0.0, 0.0, 16.7], [0.0, 0.0, 19.49], [2.01, 1.16, 20.75], [0.0, 0.0, 23.88], [0.0, 2.32, 25.14], [0.0, 2.32, 27.93], [0.0, 0.0, 29.2], [2.01, 1.16, 32.32], [4.03, 0.0, 33.58], [2.01, 3.47, 36.38], [2.01, 1.14, 37.68], [0.01, 2.29, 57.02], [2.02, 1.13, 55.55], [2.02, 3.45, 53.54], [0.01, 2.29, 51.48], [2.03, 1.13, 50.04], [2.03, 3.46, 47.65], [0.01, 2.29, 46.22], [2.02, 1.13, 44.13], [2.03, 3.46, 42.13], [0.02, 2.3, 40.66]], "relaxed_positions_A": [[0.0, 0.01, 6.98], [0.0, 2.33, 8.25], [0.0, 2.32, 11.04], [0.0, 0.0, 12.31], [2.01, 1.16, 15.43], [0.0, 0.0, 16.7], [0.0, 0.0, 19.49], [2.01, 1.16, 20.75], [0.0, 0.0, 23.88], [0.0, 2.32, 25.14], [0.0, 2.32, 27.93], [0.0, 0.0, 29.2], [2.01, 1.16, 32.32], [4.03, -0.0, 33.58], [2.01, 3.47, 36.37], [2.01, 1.15, 37.65], [0.01, 2.3, 57.01], [2.02, 1.14, 55.54], [2.02, 3.46, 53.53], [0.01, 2.3, 51.46], [2.02, 1.14, 50.03], [2.02, 3.46, 47.64], [0.01, 2.3, 46.21], [2.02, 1.14, 44.15], [2.03, 3.46, 42.13], [0.01, 2.3, 40.68]], "largest_force_eV_per_A": 0.026}, "notes_on_the_results": {"warnings": ["The Fermi level has reached r²SCAN's own conduction band, whose carriers hold it back, so the barriers are less sure. The edges are read just behind the relaxed atoms.", "A negative barrier's size isn't reliable, since the edges were corrected after the charge had settled, and the k-mesh misses the band's extremum. It means that there is little or no barrier, and that the other is about the gap.", "SrSn₂As₂ has few states at its Fermi level, which its faces, strain or doping can therefore move, and it's calculated without spin–orbit coupling. On this k-mesh its slab shows a gap of 0.31 eV, within which that level is unsure, and the standard errors allow half of it."]}, "run_times": ["structure search with the learned potential PET-MAD and D3 (26 atoms): 68 s on 16 vCPUs (AMD EPYC).", "r²SCAN+rVV10 potentials and edges of a bulk crystal in our DFT code (8 atoms): 7 s on 16 vCPUs (AMD EPYC).", "HSE06 band edges of a bulk crystal in our DFT code (8 atoms): 10 s on 16 vCPUs (AMD EPYC).", "r²SCAN+rVV10 relaxation of a slab in our DFT code, 3 runs (10 to 26 atoms): 28 to 108 s each on 16 vCPUs (AMD EPYC, Intel Xeon).", "r²SCAN+rVV10 single point of a slab in our DFT code, 3 runs (10 to 26 atoms): 73 to 326 s each on 16 vCPUs (AMD EPYC, Intel Xeon)."]}